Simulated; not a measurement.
{"material": "Cmcm ScGe(111) on P4₂/mnm TiO₂(110)", "family": "metals on semiconductors and insulators", "design": {"substrate": "TiO2", "film": "ScGe", "fit": 1}, "method": "One abrupt interface between two stoichiometric slabs in vacuum, at 0 K, with the film strained to the substrate. Indices are on the axes of each space group's standard setting. Each crystal was relaxed beforehand in r²SCAN+rVV10 in VASP. The learned potential PET-MAD ranked its faces and endings, and with D3 chose the arrangement, and but for magnetic metals and some other magnets set the film's thinning and inner displacements and each slab's far face, which DFT holds as they are. r²SCAN+rVV10 in our DFT code (PAW, 480 eV, dipole correction) relaxed up to 6 Å on each side of the interface, and the same atoms of each slab alone, for up to three pairs of endings. The values are those of the pair with the highest work of separation less the cost of its two cuts, which is the potential's less what the bare slabs gain in DFT. Band edges are those of the unstrained bulk crystals in HSE06, plus any spin–orbit shift from r²SCAN in VASP, lined up by the atoms' potentials in each slab's middle, and followed to the interface along any field there.", "check_against_measurements": {"summary": "The barriers were compared with published measurements on 249 pairs, whatever face was measured and with a pair's two barriers related by its measured gap, and were 0.45 eV off for electrons and 0.53 for holes (root mean square), with the largest misses on wide gaps. Their differences between two substrates under one metal beat predicting none, though for electrons only narrowly without the gaps of over 5 eV, but those between two metals on one substrate didn't: they were 0.44 eV off against 0.38, though 70% of those measured at 0.2 eV or more had the right sign. The works were compared with those of 62 pairs, mostly from liquid drops on ceramics or glass and then raised by 28% (the median by which the solid metals' calculated surface energies exceed their liquids' measured surface tensions), and were 0.76 J/m² too high on average, most of all on nitrides, SiC and diamond, and their differences were worse than predicting none (1.04 against 0.54 J/m²). The dipole is unchecked. Where two metals' barriers were calculated to differ by 0.65 eV or more, the measured difference was typically a third of that, so a ranking of metals is the calculation's, and may not hold in real contacts. The 25 electron barriers that were calculated at 0.6 eV or less, with 1.5 eV or more for holes, were 0.5 eV too low on average. About a fifth of the library was added after this comparison: most of its magnets, ordered alloys and semimetals, every crystal of over 24 atoms, and those with Pr, Nd or a noble gas. Eleven electron barriers with those metals, seven of them Cr's, were then 0.77 eV off, or 0.43 without Cr on BN, which was 2.2 eV too low. Three more were stopped unfinished.", "properties": {"electron barrier": {"bar": "missed, with an error in a change of substrate of 0.63 eV, against a bar of 0.40 and 1.31 for predicting no change", "least_change_taken_as_resolved": "0.65 eV"}, "hole barrier": {"bar": "missed, with an error in a change of substrate of 0.80 eV, against a bar of 0.40 and 1.71 for predicting no change", "least_change_taken_as_resolved": "0.8 eV"}}, "failed": {"a barrier's change between two metals on one substrate": "an error of 0.44 eV, against a bar of 0.40 and 0.38 for predicting no change", "work of separation": "an error in a change of 1.04 J/m², against a bar of 0.45 and 0.54 for predicting no change"}}, "known_limit": "Against measurements of liquid metals on crystals with a gap, this method's works of separation did worse than predicting no change. They are those of ideal, clean faces, and can be many times the measured ones, above all on diamond, SiC and nitrides.", "warnings": ["Nothing tests how far the two crystals would react in time, or whether this interface could be grown. Other faces, endings or oxygen contents can give very different values."], "caution": "Some of these results are doubtful; see the notes after them.", "substrate": {"formula": "TiO2", "space_group": "P4_2/mnm", "lattice_lengths_A": [4.587, 4.587, 2.957], "face": "(110)", "cells_in_the_ending": 1, "outer_planes_before_relaxing": "O, Ti₂O₂ at 1.3 Å, O at 2.5 Å", "on_the_relaxed_bare_face": "each element's outermost atom lies at a depth of 0.0 Å for O and 1.1 Å for Ti", "hse06_gap_eV": 3.37, "r2scan_rvv10_gap_without_spin_orbit_coupling_eV": 2.21, "spin_orbit_coupling_included": false, "bare_ionisation_energy_eV": 8.07, "bare_electron_affinity_eV": 4.69}, "film": {"formula": "ScGe", "space_group": "Cmcm", "lattice_lengths_A": [4.009, 10.064, 3.758], "face": "(111)", "cells_in_the_ending": 1, "outer_planes_before_relaxing": "ScGe, ScGe at 0.8 Å, ScGe at 2.7 Å", "on_the_relaxed_bare_face": "each element's outermost atom lies at a depth of 0.0 Å for Ge and 0.3 Å for Sc", "note": "The lattice lengths are the unstrained crystal's, and the bare levels the strained film's.", "bare_work_function_eV": 4.19}, "fit": "2 cells of ScGe(111) on 3 of TiO₂(110), with [11-2] along [1-10], in 57.6 Å² and 148 atoms; the film is strained by +2.2% and −1.7% in the plane and +0.2% along its normal", "values": {"electron_barrier_eV": 0.38, "hole_barrier_eV": 3.0, "work_of_separation_J_per_m2": 1.38, "shortest_distance_across_A": 1.85, "interface_dipole_eV": -0.88}, "standard_errors": {"electron_barrier_eV": 0.2, "hole_barrier_eV": 0.2, "interface_dipole_eV": 0.2}, "definitions": {"electron_barrier_eV": "The substrate's conduction edge less the Fermi level.", "hole_barrier_eV": "The Fermi level less the substrate's valence edge.", "work_of_separation_J_per_m2": "The energy to part the interface into two relaxed slabs, with the film still strained.", "shortest_distance_across_A": "The shortest distance between an atom of the substrate and one of the film.", "interface_dipole_eV": "How far joining raises the film's levels against the substrate's, from where a common vacuum level puts them.", "standard_errors": "Rough allowances for tied endings, a field in a slab, charge in r²SCAN's bands or a semimetal's gap on the k-mesh. They aren't statistical, and leave out the method's own error."}, "search": ["the learned potential PET-MAD, with D3's dispersion, relaxed 32 placings, and has a work of separation of 1.64 J/m² for this one", "TiO₂ ends, before relaxing and in one cell of its face, in O, Ti₂O₂ at 1.3 Å, O at 2.5 Å", "ScGe ends, before relaxing and in one cell of its face, in ScGe, ScGe at 0.8 Å, ScGe at 2.7 Å"], "other_endings": [], "bonding": "shortest distance across 1.85 Å (Ge–O, the film's atom first); contacts within 1.17 times their covalent radii and 0.7 Å of both atoms' shortest: Ge–O 1.7 per nm² at 1.85 Å, Sc–O 15.6 per nm² at 2.06–2.45 Å, Ge–Ti 3.5 per nm² at 3.12–3.14 Å", "structure": {"cell_A": [[0.0, 6.488, 0.0], [-8.872, 0.0, 0.0], [0.0, 0.0, 44.8]], "symbols": "O Ti Ti O O O O Ti Ti O O O O Ti Ti O O O O Ti Ti O O O O Ti Ti O O O O Ti Ti O O O O Ti Ti O O O O Ti Ti O O O O Ti Ti O O O O Ti Ti O O O O Ti Ti O O O O Ti Ti O O O O Ti Ti O O O O Ti Ti O O O O Ti Ti O O O O Ti Ti O O O O Ti Ti O O O O Ti Ti O O O Ge Sc Sc Ge Ge Sc Sc Ge Ge Sc Sc Ge Ge Sc Sc Ge Ge Sc Sc Ge Ge Sc Sc Ge Ge Sc Sc Ge Ge Sc Sc Ge Ge Sc Sc Ge Ge Sc Sc Ge", "substrate_atoms": 108, "positions_from_the_learned_potential_A": [[-5.9, 6.48, 6.59], [-5.91, 3.24, 8.05], [-4.42, 0.0, 7.65], [-4.43, 2.03, 7.72], [-4.43, 4.46, 7.73], [-5.91, 0.0, 9.13], [-5.91, 3.24, 9.85], [-5.9, 6.49, 10.98], [-4.44, 3.24, 11.2], [-4.44, 5.19, 11.09], [-4.44, 1.3, 11.09], [-5.91, 3.24, 12.38], [-5.91, 0.0, 13.08], [-5.91, 3.24, 14.35], [-4.44, 0.0, 14.35], [-4.44, 1.97, 14.35], [-4.44, 4.51, 14.35], [-5.91, 0.0, 15.62], [-5.91, 3.24, 16.33], [-5.91, 0.0, 17.6], [-4.44, 3.24, 17.6], [-4.44, 5.22, 17.6], [-4.44, 1.27, 17.6], [-5.91, 3.24, 18.87], [-5.91, 0.0, 19.57], [-5.91, 3.25, 20.78], [-4.43, 0.02, 20.76], [-4.44, 1.96, 20.86], [-4.44, 4.52, 20.87], [-5.94, 0.01, 22.13], [-5.9, 3.22, 22.86], [-5.86, 6.44, 23.95], [-4.42, 3.25, 24.16], [-4.42, 5.17, 24.09], [-4.47, 1.29, 24.26], [-6.03, 3.3, 25.45], [-2.95, 6.48, 6.59], [-2.95, 3.24, 8.05], [-1.46, 0.0, 7.65], [-1.47, 2.03, 7.72], [-1.47, 4.46, 7.73], [-2.96, 0.0, 9.13], [-2.96, 3.24, 9.85], [-2.95, 6.49, 10.98], [-1.48, 3.24, 11.2], [-1.48, 5.19, 11.09], [-1.48, 1.3, 11.09], [-2.96, 3.24, 12.38], [-2.96, 0.0, 13.08], [-2.96, 3.24, 14.35], [-1.48, 0.0, 14.35], [-1.48, 1.97, 14.35], [-1.48, 4.51, 14.35], [-2.96, 0.0, 15.62], [-2.96, 3.24, 16.33], [-2.96, 0.0, 17.6], [-1.48, 3.24, 17.6], [-1.48, 5.22, 17.6], [-1.48, 1.27, 17.6], [-2.96, 3.24, 18.87], [-2.96, 0.0, 19.57], [-2.96, 3.26, 20.79], [-1.47, 0.01, 20.78], [-1.47, 1.96, 20.88], [-1.48, 4.53, 20.88], [-2.95, 0.01, 22.13], [-2.98, 3.23, 22.86], [-2.99, 0.04, 23.95], [-1.51, 3.18, 24.0], [-1.55, 5.26, 24.45], [-1.46, 1.27, 24.25], [-2.82, 3.14, 25.5], [-8.86, 6.48, 6.59], [-8.87, 3.24, 8.05], [-7.38, 0.0, 7.65], [-7.39, 2.03, 7.72], [-7.39, 4.46, 7.73], [-8.87, 0.0, 9.13], [-8.87, 3.24, 9.85], [-8.86, 6.49, 10.98], [-7.39, 3.24, 11.2], [-7.39, 5.19, 11.09], [-7.39, 1.3, 11.09], [0.0, 3.24, 12.38], [0.0, 0.0, 13.08], [0.0, 3.24, 14.35], [-7.39, 0.0, 14.35], [-7.39, 1.97, 14.35], [-7.39, 4.51, 14.35], [0.0, 0.0, 15.62], [0.0, 3.24, 16.33], [0.0, 0.0, 17.6], [-7.39, 3.24, 17.6], [-7.39, 5.22, 17.6], [-7.39, 1.27, 17.6], [0.0, 3.24, 18.87], [0.0, 0.0, 19.57], [-8.87, 3.24, 20.77], [-7.39, 0.0, 20.78], [-7.4, 1.97, 20.88], [-7.39, 4.52, 20.87], [-8.86, 6.46, 22.21], [-8.87, 3.26, 22.83], [-0.01, 0.0, 24.03], [-7.37, 3.19, 23.97], [-7.36, 5.23, 24.43], [-7.35, 1.26, 24.46], [-0.05, 3.44, 25.39], [-6.93, 1.84, 38.21], [-0.62, 3.11, 37.9], [-4.32, 3.1, 37.38], [-6.87, 4.25, 37.45], [-8.67, 3.96, 35.46], [-6.76, 1.96, 35.38], [-5.94, 5.12, 34.77], [-4.0, 3.14, 34.64], [-5.9, 2.78, 32.86], [-8.38, 4.03, 32.73], [-7.56, 0.7, 32.11], [-5.61, 5.2, 31.99], [-7.47, 4.88, 30.17], [-5.57, 2.83, 30.11], [-0.3, 2.8, 29.6], [-7.27, 0.76, 29.27], [-4.63, 3.82, 27.76], [-7.07, 4.79, 26.6], [-6.34, 1.62, 26.67], [-8.84, 2.69, 27.06], [-2.49, 5.09, 38.21], [-5.06, 6.36, 37.9], [-8.76, 6.34, 37.38], [-2.44, 1.0, 37.45], [-4.23, 0.72, 35.46], [-2.32, 5.2, 35.38], [-1.51, 1.88, 34.77], [-8.43, 6.39, 34.64], [-1.46, 6.02, 32.86], [-3.95, 0.79, 32.73], [-3.12, 3.94, 32.11], [-1.18, 1.95, 31.99], [-3.04, 1.62, 30.14], [-1.11, 6.12, 30.08], [-4.78, 6.04, 29.53], [-2.77, 4.09, 29.35], [-0.16, 0.21, 27.35], [-2.75, 1.77, 27.29], [-1.97, 4.75, 26.59], [-4.44, 6.15, 26.75]], "relaxed_positions_A": [[-5.9, 6.48, 6.59], [-5.91, 3.24, 8.05], [-4.42, 0.0, 7.65], [-4.43, 2.03, 7.72], [-4.43, 4.46, 7.73], [-5.91, 0.0, 9.13], [-5.91, 3.24, 9.85], [-5.9, 6.49, 10.98], [-4.44, 3.24, 11.2], [-4.44, 5.19, 11.09], [-4.44, 1.3, 11.09], [-5.91, 3.24, 12.38], [-5.91, 0.0, 13.08], [-5.91, 3.24, 14.35], [-4.44, 0.0, 14.35], [-4.44, 1.97, 14.35], [-4.44, 4.51, 14.35], [-5.91, 0.0, 15.62], [-5.91, 3.24, 16.33], [-5.91, 0.0, 17.6], [-4.44, 3.24, 17.6], [-4.44, 5.22, 17.6], [-4.44, 1.27, 17.6], [-5.91, 3.24, 18.87], [-5.91, 0.0, 19.57], [-5.91, 3.24, 20.81], [-4.44, 0.01, 20.79], [-4.43, 1.96, 20.86], [-4.44, 4.52, 20.87], [-5.95, 0.01, 22.13], [-5.91, 3.21, 22.85], [-5.84, 6.41, 23.97], [-4.41, 3.23, 24.24], [-4.41, 5.14, 23.99], [-4.49, 1.29, 24.19], [-6.03, 3.28, 25.48], [-2.95, 6.48, 6.59], [-2.95, 3.24, 8.05], [-1.46, 0.0, 7.65], [-1.47, 2.03, 7.72], [-1.47, 4.46, 7.73], [-2.96, 0.0, 9.13], [-2.96, 3.24, 9.85], [-2.95, 6.49, 10.98], [-1.48, 3.24, 11.2], [-1.48, 5.19, 11.09], [-1.48, 1.3, 11.09], [-2.96, 3.24, 12.38], [-2.96, 0.0, 13.08], [-2.96, 3.24, 14.35], [-1.48, 0.0, 14.35], [-1.48, 1.97, 14.35], [-1.48, 4.51, 14.35], [-2.96, 0.0, 15.62], [-2.96, 3.24, 16.33], [-2.96, 0.0, 17.6], [-1.48, 3.24, 17.6], [-1.48, 5.22, 17.6], [-1.48, 1.27, 17.6], [-2.96, 3.24, 18.87], [-2.96, 0.0, 19.57], [-2.96, 3.25, 20.82], [-1.48, 0.0, 20.79], [-1.47, 1.96, 20.87], [-1.48, 4.52, 20.87], [-2.93, 0.01, 22.14], [-2.96, 3.22, 22.86], [-2.98, 0.03, 23.97], [-1.53, 3.19, 24.03], [-1.57, 5.24, 24.46], [-1.43, 1.28, 24.28], [-2.81, 3.1, 25.55], [-8.86, 6.48, 6.59], [-8.87, 3.24, 8.05], [-7.38, 0.0, 7.65], [-7.39, 2.03, 7.72], [-7.39, 4.46, 7.73], [-8.87, 0.0, 9.13], [-8.87, 3.24, 9.85], [-8.86, 6.49, 10.98], [-7.39, 3.24, 11.2], [-7.39, 5.19, 11.09], [-7.39, 1.3, 11.09], [0.0, 3.24, 12.38], [0.0, 0.0, 13.08], [0.0, 3.24, 14.35], [-7.39, 0.0, 14.35], [-7.39, 1.97, 14.35], [-7.39, 4.51, 14.35], [0.0, 0.0, 15.62], [0.0, 3.24, 16.33], [0.0, 0.0, 17.6], [-7.39, 3.24, 17.6], [-7.39, 5.22, 17.6], [-7.39, 1.27, 17.6], [0.0, 3.24, 18.87], [0.0, 0.0, 19.57], [-8.87, 3.24, 20.79], [-7.39, -0.0, 20.79], [-7.41, 1.96, 20.86], [-7.39, 4.52, 20.86], [-8.86, 6.45, 22.22], [-8.87, 3.26, 22.86], [-0.0, -0.0, 24.04], [-7.35, 3.18, 23.97], [-7.35, 5.21, 24.45], [-7.34, 1.27, 24.48], [-0.05, 3.52, 25.48], [-6.93, 1.89, 38.24], [-0.63, 3.16, 37.93], [-4.32, 3.15, 37.41], [-6.88, 4.3, 37.48], [-8.67, 4.01, 35.48], [-6.76, 2.01, 35.41], [-5.95, 5.17, 34.8], [-4.0, 3.2, 34.66], [-5.9, 2.83, 32.89], [-8.38, 4.08, 32.76], [-7.56, 0.75, 32.14], [-5.61, 5.25, 32.01], [-7.46, 4.93, 30.2], [-5.59, 2.89, 30.14], [-0.33, 2.88, 29.64], [-7.3, 0.81, 29.3], [-4.64, 3.86, 27.78], [-7.12, 4.75, 26.55], [-6.32, 1.61, 26.65], [-8.81, 2.62, 27.1], [-2.5, 5.14, 38.24], [-5.06, 6.41, 37.93], [-8.76, 6.39, 37.41], [-2.44, 1.05, 37.48], [-4.24, 0.77, 35.48], [-2.32, 5.25, 35.41], [-1.51, 1.93, 34.8], [-8.44, 6.44, 34.66], [-1.46, 6.07, 32.89], [-3.95, 0.84, 32.76], [-3.12, 3.99, 32.14], [-1.18, 2.01, 32.01], [-3.06, 1.68, 30.18], [-1.12, 6.17, 30.11], [-4.78, 6.1, 29.54], [-2.78, 4.13, 29.36], [-0.17, 0.21, 27.39], [-2.77, 1.78, 27.31], [-1.89, 4.71, 26.58], [-4.43, 6.13, 26.74]], "largest_force_eV_per_A": 0.054}, "notes_on_the_results": {"warnings": ["The Fermi level has reached r²SCAN's own conduction band, whose carriers hold it back, so the barriers are less sure. The edges are read just behind the relaxed atoms."]}, "run_times": ["structure search with the learned potential PET-MAD and D3 (148 atoms): 334 s on 16 vCPUs (AMD EPYC).", "r²SCAN+rVV10 potentials and edges of a bulk crystal in our DFT code (6 atoms): 4 s on 16 vCPUs (AMD EPYC).", "HSE06 band edges of a bulk crystal in our DFT code (6 atoms): 6 s on 16 vCPUs (AMD EPYC).", "r²SCAN+rVV10 relaxation of a slab in our DFT code, 3 runs (40 to 148 atoms): 103 to 275 s each on 16 vCPUs (AMD EPYC, Intel Xeon).", "r²SCAN+rVV10 single point of a slab in our DFT code, 3 runs (40 to 148 atoms): 61 to 643 s each on 16 vCPUs (AMD EPYC, Intel Xeon)."]}